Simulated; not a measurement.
{"formula": "Sr2PdHfO6", "space_group": "P2_1/c", "property": "phonon spectrum", "method": {"name": "harmonic phonons by finite displacements in r²SCAN", "program": "The DFT code for the forces and phonopy 4.13 for the interpolation, with our own scripts for the force constants and sums", "known_error": "In our tests of r²SCAN on insulators without moments, the highest optical frequency at Γ, without any longitudinal shift, was typically 1.3% from the measured one (91 crystals) and the entropy at 298 K 1.2% (62), with nine in ten within about 6 and 4%, but one soft polar mode was 30% too low."}, "notes": ["The force constants are from frozen waves at 8 distinct wavevectors, on a superlattice that is at least 11 Å across.", "The LO–TO splitting is from Born charges and ε∞ found by perturbation theory with r²SCAN.", "The sums over the modes are given whether or not the crystal survives to each temperature, and leave out anharmonicity and thermal expansion.", "An instability between the calculated wavevectors could be missed, as could a weak one to a uniform strain.", "The Debye temperature is that of a Debye spectrum with the same mean frequency, and can lie far from the usual one, which rests on the sound waves.", "The dispersion's lines are in the reciprocal axes of the conventional cell, and run from Γ up to the wave that doubles the primitive cell. A point with * is interpolated, which is least sure for the lowest branches, and can make a real mode imaginary. At ζ = 0 the longitudinal modes have their shift for that direction.", "Wavevectors q are in the reciprocal axes of the conventional cell.", "The values leave out spin–orbit coupling.", "The remaining notes are on the crystal's structure and ground state.", "In our tests on compounds of Rh, Ir, Pd, Pt or Au with oxygen or a halogen, the gap in r²SCAN was typically 30 to 50% narrower than HSE06's, which may itself be too wide."], "values": {"has_imaginary_modes": false, "highest_frequency_cm-1": 798, "optical_frequencies_at_gamma_cm-1": [77, 91, 92, 95, 103, 105, 110, 114, 131, 134, 138, 142, 144, 151, 152, 152, 163, 173, 209, 215, 215, 220, 222, 222, 236, 245, 273, 274, 278, 293, 293, 295, 313, 322, 340, 350, 352, 362, 366, 371, 375, 378, 381, 407, 411, 569, 570, 574, 576, 580, 581, 682, 682, 683, 729, 779, 784], "frequencies_at_zone_boundary_cm-1": {"q = (0, 0, 1/2)": [58, 58, 64, 64, 99, 99, 115, 115, 119, 119, 123, 123, 129, 129, 146, 146, 156, 156, 165, 165, 167, 167, 218, 218, 232, 232, 241, 241, 245, 245, 269, 269, 291, 291, 310, 310, 339, 339, 346, 346, 362, 362, 388, 388, 395, 395, 411, 411, 569, 569, 580, 580, 656, 656, 682, 682, 730, 730, 786, 786], "q = (1/2, 0, 0)": [70, 83, 83, 94, 98, 102, 105, 107, 110, 119, 127, 136, 144, 156, 159, 164, 167, 173, 179, 179, 186, 193, 193, 194, 214, 229, 236, 238, 249, 251, 253, 262, 303, 314, 314, 321, 331, 341, 343, 346, 358, 359, 373, 377, 406, 408, 428, 428, 630, 631, 631, 633, 658, 658, 661, 661, 728, 729, 796, 797], "q = (1/2, 0, 1/2)": [79, 79, 82, 82, 102, 102, 104, 104, 118, 118, 126, 126, 141, 141, 159, 159, 169, 169, 177, 177, 181, 181, 200, 200, 222, 222, 234, 234, 252, 252, 274, 274, 284, 284, 334, 334, 339, 339, 345, 345, 357, 357, 363, 363, 411, 411, 425, 425, 574, 574, 631, 631, 658, 658, 668, 668, 731, 731, 790, 790], "q = (1/2, 1/2, 1/2)": [80, 80, 88, 88, 94, 94, 108, 108, 109, 109, 125, 125, 139, 139, 148, 148, 152, 152, 188, 188, 214, 214, 222, 222, 230, 230, 248, 248, 268, 268, 291, 291, 299, 299, 304, 304, 309, 309, 334, 334, 356, 356, 374, 374, 409, 409, 410, 410, 569, 569, 574, 574, 581, 581, 682, 682, 730, 730, 779, 779], "q = (0, 1/2, 0)": [80, 80, 88, 88, 102, 102, 105, 105, 122, 122, 132, 132, 138, 138, 168, 168, 172, 172, 173, 173, 189, 189, 206, 206, 222, 222, 239, 239, 247, 247, 282, 282, 311, 311, 314, 314, 318, 318, 350, 350, 367, 367, 374, 374, 394, 394, 415, 415, 573, 573, 631, 631, 663, 663, 666, 666, 728, 728, 789, 789], "q = (0, 1/2, 1/2)": [81, 81, 89, 89, 104, 104, 106, 106, 113, 113, 135, 135, 156, 156, 171, 171, 173, 173, 183, 183, 191, 191, 204, 204, 214, 214, 230, 230, 252, 252, 274, 274, 310, 310, 317, 317, 331, 331, 340, 340, 366, 366, 383, 383, 394, 394, 416, 416, 630, 630, 631, 631, 659, 659, 663, 663, 726, 726, 796, 796], "q = (1/2, 1/2, 0)": [87, 87, 93, 93, 100, 100, 103, 103, 106, 106, 126, 126, 148, 148, 152, 152, 183, 183, 188, 188, 196, 196, 202, 202, 225, 225, 237, 237, 270, 270, 286, 286, 300, 300, 316, 316, 325, 325, 343, 343, 348, 348, 367, 367, 404, 404, 420, 420, 570, 570, 580, 580, 652, 652, 667, 667, 730, 730, 782, 782]}, "dispersion_cm-1": {"(ζ, 0, 0)": {"ζ = 0": [0, 0, 0, 77, 91, 92, 95, 103, 105, 110, 114, 131, 135, 138, 144, 145, 151, 152, 157, 163, 173, 209, 215, 215, 222, 222, 236, 245, 273, 274, 275, 278, 293, 294, 295, 313, 322, 340, 351, 352, 362, 368, 375, 378, 381, 402, 407, 411, 569, 570, 576, 576, 580, 682, 682, 683, 729, 735, 779, 784], "ζ = 1/4*": [54, 58, 81, 88, 100, 101, 105, 107, 121, 121, 128, 129, 138, 141, 143, 145, 146, 154, 165, 173, 179, 193, 206, 208, 223, 228, 238, 240, 254, 262, 264, 269, 293, 300, 313, 322, 337, 340, 348, 350, 358, 362, 367, 376, 394, 413, 417, 421, 593, 593, 596, 600, 625, 676, 677, 680, 726, 731, 783, 796], "ζ = 1/2": [70, 83, 83, 94, 98, 102, 105, 107, 110, 119, 127, 136, 144, 156, 159, 164, 167, 173, 179, 179, 186, 193, 193, 194, 214, 229, 236, 238, 249, 251, 253, 262, 303, 314, 314, 321, 331, 341, 343, 346, 358, 359, 373, 377, 406, 408, 428, 428, 630, 631, 631, 633, 658, 658, 661, 661, 728, 729, 796, 797]}, "(0, ζ, 0)": {"ζ = 0": [0, 0, 0, 77, 91, 92, 95, 103, 106, 110, 114, 134, 138, 141, 142, 144, 151, 152, 155, 163, 173, 209, 215, 218, 220, 222, 236, 245, 267, 275, 276, 280, 293, 293, 295, 313, 325, 340, 350, 362, 366, 371, 372, 375, 380, 381, 409, 411, 569, 574, 575, 580, 581, 682, 682, 683, 729, 732, 779, 784], "ζ = 1/4*": [46, 52, 79, 90, 91, 98, 106, 108, 113, 123, 126, 129, 139, 145, 146, 147, 156, 157, 167, 167, 180, 197, 210, 217, 221, 227, 229, 249, 260, 266, 279, 286, 291, 292, 311, 315, 324, 337, 346, 357, 365, 371, 373, 380, 380, 388, 411, 415, 573, 574, 598, 602, 610, 676, 678, 682, 728, 729, 780, 792], "ζ = 1/2": [80, 80, 88, 88, 102, 102, 105, 105, 122, 122, 132, 132, 138, 138, 168, 168, 172, 172, 173, 173, 189, 189, 206, 206, 222, 222, 239, 239, 247, 247, 282, 282, 311, 311, 314, 314, 318, 318, 350, 350, 367, 367, 374, 374, 394, 394, 415, 415, 573, 573, 631, 631, 663, 663, 666, 666, 728, 728, 789, 789]}, "(0, 0, ζ)": {"ζ = 0": [0, 0, 0, 77, 91, 92, 95, 103, 105, 110, 114, 131, 137, 138, 144, 150, 151, 152, 152, 163, 173, 209, 215, 215, 222, 222, 236, 245, 273, 274, 275, 278, 293, 293, 296, 313, 322, 340, 352, 353, 362, 370, 375, 378, 381, 392, 407, 411, 569, 570, 576, 580, 581, 682, 682, 683, 729, 732, 779, 784], "ζ = 1/4*": [33, 34, 65, 76, 85, 97, 101, 105, 112, 115, 118, 128, 130, 136, 144, 149, 150, 153, 160, 163, 170, 201, 213, 213, 224, 227, 236, 242, 263, 267, 268, 274, 287, 295, 304, 312, 331, 339, 348, 355, 361, 363, 382, 383, 386, 400, 406, 412, 569, 570, 580, 580, 605, 678, 682, 682, 730, 730, 780, 788], "ζ = 1/2": [58, 58, 64, 64, 99, 99, 115, 115, 119, 119, 123, 123, 129, 129, 146, 146, 156, 156, 165, 165, 167, 167, 218, 218, 232, 232, 241, 241, 245, 245, 269, 269, 291, 291, 310, 310, 339, 339, 346, 346, 362, 362, 388, 388, 395, 395, 411, 411, 569, 569, 580, 580, 656, 656, 682, 682, 730, 730, 786, 786]}}, "density_of_states": {"bin_width_cm-1": 40, "percent_of_modes": [0, 3, 13, 11, 9, 9, 7, 7, 9, 6, 6, 0, 0, 0, 5, 3, 4, 1, 3, 3]}, "mean_frequency_cm-1": 317, "mean_frequency_by_element_cm-1": {"Sr": 131, "Pd": 278, "Hf": 167, "O": 410}, "debye_temperature_of_the_mean_frequency_K": 607, "widest_gap_cm-1": 141, "branch_groups": [{"branches": 48, "range_cm-1": [0, 428], "kinetic_energy_percent": {"O": 51, "Sr": 25, "Hf": 12, "Pd": 11}}, {"branches": 8, "range_cm-1": [569, 688], "kinetic_energy_percent": {"O": 94}}, {"branches": 2, "range_cm-1": [722, 739], "kinetic_energy_percent": {"O": 97}}, {"branches": 2, "range_cm-1": [779, 798], "kinetic_energy_percent": {"O": 97}}], "zero_point_energy_meV_per_atom": 58.9, "vibrational_free_energy_meV_per_atom": {"50 K": 59, "100 K": 57, "200 K": 46, "298 K": 26, "600 K": -70, "1000 K": -255}, "vibrational_entropy_J_per_K_mol_atoms": {"50 K": 1.5, "100 K": 6.0, "200 K": 15.2, "298 K": 22.5, "600 K": 37.9, "1000 K": 50.1}, "isochoric_heat_capacity_J_per_K_mol_atoms": {"50 K": 3.7, "100 K": 9.7, "200 K": 16.7, "298 K": 20.0, "600 K": 23.4, "1000 K": 24.4}, "isochoric_specific_heat_at_298_K_J_per_g_K": 0.36, "mean_on_site_force_constant_N_per_m": {"Sr": 103, "Pd": 600, "Hf": 375, "O": 195}, "rms_displacement_along_one_axis_at_298_K_Å": {"Sr": 0.083, "Pd": 0.047, "Hf": 0.054, "O": 0.087}, "rms_displacement_along_one_axis_at_0_K_Å": {"Sr": 0.041, "Pd": 0.027, "Hf": 0.027, "O": 0.058}, "rms_displacement_by_axis_at_298_K_Å": {"Sr": {"a": 0.081, "b": 0.086, "c": 0.082}, "Pd": {"a": 0.047, "b": 0.047, "c": 0.048}, "Hf": {"a": 0.054, "b": 0.054, "c": 0.055}, "O": {"a": 0.084, "b": 0.09, "c": 0.086}}}, "structure": {"cell": {"a": 5.676, "b": 5.649, "c": 9.799, "beta": 125.29}, "sites": [["Sr", "4e", 0.2455, 0.0182, 0.749], ["Pd", "2a", 0, 0, 0], ["Hf", "2d", 0.5, 0, 0.5], ["O", "4e", 0.1927, 0.2285, 0.4714], ["O", "4e", 0.2412, 0.7218, 0.4706], ["O", "4e", 0.3019, 0.0061, 0.2463]], "relaxed_in": "r²SCAN", "starting_structure": "a guess, made by putting other elements into another crystal's structure, and relaxing or resizing it with learned potentials"}, "ground_state": {"method": "r²SCAN", "program": "dft", "energy_above_hull_meV_per_atom": 0, "magnetic_order": "none"}, "notes_on_the_results": {"notes": ["The optical frequencies at Γ are without the shift of the longitudinal modes, which takes none above the highest.", "The zone's boundary is listed only where a wave doubles the cell. The softest mode there has 47% of its kinetic energy on Sr, 26% on Hf and 18% on O, and moves the atoms mostly along b."]}, "run_times": {"this_property": ["r²SCAN single point, 145 runs: from 11 s (20 atoms, 128 k-points) to 2.2 min (40 atoms, 64 k-points) on 16 vCPUs, summing to 1.9 h.", "r²SCAN DFPT permittivity and Born charges with their ground state (20 atoms, 75 k-points, further k-points of its own for the field's response): 3.9 min on 16 vCPUs (Intel Xeon).", "phonopy, phonon spectrum and thermal properties from given force constants (20 atoms): 4 s on 4 vCPUs (AMD EPYC).", "phonopy, phonon density of states from given force constants (20 atoms): 2 s on 4 vCPUs (AMD EPYC).", "phonopy, phonon dispersion from given force constants (20 atoms): 1 s on 4 vCPUs (AMD EPYC).", "Together these used 32 vCPU-hours."]}}